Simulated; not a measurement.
{"series": "Thermal ALD on Ru(10-11) with H2O", "what_changes": "the metal's precursor", "about": "These values are gathered from the members' own records, and the series may have further members that aren't given here. A pair of members is compared in the methods that have both. The methods disagree on it if two put it in opposite orders, each by more than any stated margin, and it's otherwise too close to tell if one is within that margin. Signs are counted likewise. A percentage is null where the mean size is within the margin. Agreement between methods doesn't show that they're right.", "quantities": [{"quantity": "the lowest temperature at which the film grows, limited or not, in K", "methods_and_checks": ["Our own mean-field simulations of thermal ALD on one face of the film, every 25 °C from 50 to 650 °C, with rate constants from plane-wave DFT: rev-vdW-DF2's structures and vibrations, and each functional's single points. Doses are 10 Pa of the precursor for 2 s and 100 Pa of each co-reactant for 10 s. optB88-vdW is close kin to rev-vdW-DF2, and RPBE has no dispersion, which can give a molecule a false barrier to landing. The model has only the film's own surface and buries free carbon only where a quantity says so, so it can miss the decomposition that ends a real window. It assumes that by-products never return, so that an uphill cycle can run, that a dose of Si or B limits itself, and that just one layer of a compound film can react in a cycle, and mixes freely. It also assumes that H and a co-reactant's own species don't crowd the precursor's, though in DFT's layers they do. Many windows rest on that, so a note gives rev-vdW-DF2's value with shared crowding where it differs. Each cycle has its own list of steps, whose choice can change a carbon-bearing precursor's growth hundreds of times, and decide whether there is any. A full layer can jam, since a step's products need their whole size in it, which can give a false lack of growth. Growth can be very sensitive to those sizes: making one residue 7% smaller cut one cycle's a hundredfold, and giving fragments that differ only in H their own sizes, in place of one, moved some onsets by over 200 K, in several functionals alike. Growth counts as the film's where it's near its composition, the precursor doesn't go on depositing with its residues, and no one foreign solid stays favoured, with over one atom a nm² of its foreign elements on the face, through all the doses (in unlimited growth, the precursor's) of the last cycle, or of most of the last ones where they swing. One usually is after some dose, so a real film may be impure. Growth doesn't count as self-limited where a longer dose of the precursor, or of a co-reactant with Al or Zn, was found to raise the deposit steeply, to several layers. All four functionals put every checked deposition from a halide, a carbonyl or RuO4 too far uphill, by about half of its enthalpy's mean size, so a lack of growth, or etching, may be false even where they agree. This model missed our pass mark against published processes (70% of each outcome right, and temperatures within 50 K, better than guessing their median and 75% in order). So did an earlier version, whose cases guided its changes. It ran at its own doses, on flat faces, and is fitted to no case, but wasn't built blind to any. Growth counted, self-limited or not, at any temperature that the paper tried, unless one foreign solid stayed favoured. The figures are rev-vdW-DF2's. Its new cases are too few for a pass. Of 6 processes that grew the metal, it grew it in 3, but all of those are just old cases with one more dose. In 6 that grew an oxide or a nitride, it grew no metal, but nothing else either. For 7 precursors, its temperatures of decomposition were a mean 219 K from the published ones (42% of the absolute temperature; +162 K with its sign), or 120 K (23%; +40 K) if their carbon can become graphite, against 85 K for guessing their median. Many of the published ones are only upper bounds, and one is disputed. On the old cases, which are no test of the changes, it grew the metal in 19 of the 24 that did (RPBE in 4, and rev-vdW-DF2 in 2 if every adsorbate crowds every other), and wrongly in 3 of the 11 that didn't. It was off by 78 K (16%; +58 K) in 18 lowest reported temperatures of growth, against 47 K for guessing, and by 267 K (50%; +255 K) in 8 of decomposition, or 126 K (24%; +37 K) with graphite, against 86 K. Temperatures outside 50 to 650 °C count as those ends, and without graphite 9 of the 15 precursors didn't decompose below 650 °C. Most of the processes that grew the metal burn the ligands of Ru, Rh or Ir, and none confirms the model's growth from a chloride, or of a silicide or an aluminide. The model also missed our pass mark on published processes for Co, Cu, Ni, Pt, W and four nitrides, with no silicide or aluminide among them. They were listed beforehand, but the model was then changed after runs on closely related cycles, and a few weren't calculated. In rev-vdW-DF2 it grew the metal in 13 of 15 that did (7 if every adsorbate crowds every other, and 4 in RPBE), though two of those were only a Cu precursor's own decomposition. The count stayed at 13 until more of nitrogen's steps were added, which made it 14, but that came after these results had been seen, so the gain is no test. It grew the metal in just 2 of 12 more that had been set aside as poorer tests. It grew a conducting nitride in 2 of 10 that did, and only from 450 °C. Of 28 that gave an oxide, another nitride or nothing, it wrongly grew the conductor in 11 (4 with that crowding), and nothing in 14. With O₂ or O₃ as the only co-reactant, all 12 processes of Co, Cu, Ni and W really gave oxides, but it gave the metal in 7. It was off by a mean 122 K (23% of the absolute temperature; +89 K with its sign) in 11 lowest reported temperatures of growth, most of all on the nitrides, against 79 K for guessing their median. In 11 temperatures of decomposition, many only bounds and none on Cu or Ni, it was off by 264 K (51%; +264 K), or 135 K (26%; +84 K) with graphite, against 66 K. Those figures count as 650 °C the 2 that didn't grow below that, and the 7 that didn't decompose (1 with graphite)."], "members": [{"member": "Ru(C2H5)Cp(CO)2", "note": "With shared crowding, none. At 350 °C rev-vdW-DF2 favours solid C after Ru(C2H5)Cp(CO)2, by 0.71 eV an atom; and RuO2 after H2O, by 0.13 eV an atom. The model keeps such atoms on top, for another dose to remove, so a real film may be less pure, or that solid. The precursor's carbon has no sink in the model's main runs, so any that stays shuts the face, and limits the growth by assumption. A lack of deposition by the precursor alone, or a window's upper end, is therefore no sign that it's stable. In the other limit, if its carbon can also become graphite with no barrier, which may be too easy, the precursor alone first goes on depositing at 325 °C in rev-vdW-DF2. Only bare C atoms and chains become graphite, so any other fragments can jam the face, and delay that by over 100 K.", "rev-vdW-DF2": 548.0, "optB88-vdW": 523.0}, {"member": "Ru(C6H6)(chd)", "note": "None up to 923 K in RPBE. With shared crowding, none. The cycles already deposit from 323 K in r²SCAN+rVV10 (solid C), and only the favouring of that solid keeps this from counting. How much of it would form wasn't calculated. At 350 °C rev-vdW-DF2 favours solid C after Ru(C6H6)(chd), by 0.49 eV an atom; and RuO2 after H2O, by 0.13 eV an atom. The model keeps such atoms on top, for another dose to remove, so a real film may be less pure, or that solid. The precursor's carbon has no sink in the model's main runs, so any that stays shuts the face, and limits the growth by assumption. A lack of deposition by the precursor alone, or a window's upper end, is therefore no sign that it's stable. In the other limit, if its carbon can also become graphite with no barrier, which may be too easy, the precursor alone first goes on depositing at 325 °C in rev-vdW-DF2. Only bare C atoms and chains become graphite, so any other fragments can jam the face, and delay that by over 100 K. Growth counts as self-limited at 325 to 650 °C in r²SCAN+rVV10, though it's unlimited at a lower temperature. Only thresholds tell the two apart, so it may still rise in step with the dose. ", "rev-vdW-DF2": 548.0, "optB88-vdW": 523.0}, {"member": "Ru(CH2CHCHCH2)(PhEt)", "note": "With shared crowding, none. The cycles already deposit from 523 K in optB88-vdW (solid RuO2), and only the favouring of that solid keeps this from counting. How much of it would form wasn't calculated. At 350 °C rev-vdW-DF2 favours solid C after Ru(CH2CHCHCH2)(PhEt), by 0.71 eV an atom. The model keeps such atoms on top, for another dose to remove, so a real film may be less pure, or that solid. As the precursor lands, a ligand already lets go of much of its hold on the metal, so its binding includes that, and its first barriers aren't those of the whole molecule. Whether a search finds such a form is partly chance, and can make similar precursors' binding differ by over 2 eV. The precursor's carbon has no sink in the model's main runs, so any that stays shuts the face, and limits the growth by assumption. A lack of deposition by the precursor alone, or a window's upper end, is therefore no sign that it's stable. In the other limit, if its carbon can also become graphite with no barrier, which may be too easy, the precursor alone first goes on depositing at 400 °C in rev-vdW-DF2. Only bare C atoms and chains become graphite, so any other fragments can jam the face, and delay that by over 100 K. ", "rev-vdW-DF2": 548.0, "optB88-vdW": 548.0}, {"member": "Ru(EtCp)(dmpd)", "note": "None up to 923 K in RPBE. With shared crowding, none. At 325 °C rev-vdW-DF2 favours solid C after Ru(EtCp)(dmpd), by 0.43 eV an atom; and RuO2 after H2O, by 0.10 eV an atom. The model keeps such atoms on top, for another dose to remove, so a real film may be less pure, or that solid. The precursor's carbon has no sink in the model's main runs, so any that stays shuts the face, and limits the growth by assumption. A lack of deposition by the precursor alone, or a window's upper end, is therefore no sign that it's stable. In the other limit, if its carbon can also become graphite with no barrier, which may be too easy, the precursor alone first goes on depositing at 300 °C in rev-vdW-DF2. Only bare C atoms and chains become graphite, so any other fragments can jam the face, and delay that by over 100 K.", "rev-vdW-DF2": 523.0, "optB88-vdW": 498.0}, {"member": "Ru(EtCp)2", "note": "None up to 923 K in RPBE. With shared crowding, none. At 325 °C rev-vdW-DF2 favours solid C after Ru(EtCp)2, by 0.44 eV an atom; and RuO2 after H2O, by 0.05 eV an atom. The model keeps such atoms on top, for another dose to remove, so a real film may be less pure, or that solid. The precursor's carbon has no sink in the model's main runs, so any that stays shuts the face, and limits the growth by assumption. A lack of deposition by the precursor alone, or a window's upper end, is therefore no sign that it's stable. In the other limit, if its carbon can also become graphite with no barrier, which may be too easy, the precursor alone first goes on depositing at 325 °C in rev-vdW-DF2. Only bare C atoms and chains become graphite, so any other fragments can jam the face, and delay that by over 100 K. At 275 °C in rev-vdW-DF2 the cycles don't settle, but swing, and their mean is given. Such swings need the model's uniform layer, and may not be real.", "rev-vdW-DF2": 523.0, "optB88-vdW": 498.0}, {"member": "Ru(Me-amd)2(CO)2", "note": "With shared crowding, none. The cycles already deposit from 448 K in rev-vdW-DF2 (solid C), 448 K in r²SCAN+rVV10 (solid C) and 398 K in optB88-vdW (solid C), and only the favouring of that solid keeps this from counting. How much of it would form wasn't calculated. At 325 °C rev-vdW-DF2 favours solid C after Ru(Me-amd)2(CO)2, by 0.78 eV an atom; and RuO2 after H2O, by 0.11 eV an atom. The model keeps such atoms on top, for another dose to remove, so a real film may be less pure, or that solid. As the precursor lands, a ligand already lets go of much of its hold on the metal, so its binding includes that, and its first barriers aren't those of the whole molecule. Whether a search finds such a form is partly chance, and can make similar precursors' binding differ by over 2 eV. The precursor's carbon has no sink in the model's main runs, so any that stays shuts the face, and limits the growth by assumption. A lack of deposition by the precursor alone, or a window's upper end, is therefore no sign that it's stable. In the other limit, if its carbon can also become graphite with no barrier, which may be too easy, the precursor alone first goes on depositing at 125 °C in rev-vdW-DF2. Only bare C atoms and chains become graphite, so any other fragments can jam the face, and delay that by over 100 K.", "rev-vdW-DF2": 498.0, "r²SCAN+rVV10": 523.0, "optB88-vdW": 473.0, "RPBE": 773.0}, {"member": "Ru(PhEt)(chd)", "note": "None up to 923 K in RPBE. With shared crowding, none. How much of it would form wasn't calculated. At 375 °C rev-vdW-DF2 favours solid C after Ru(PhEt)(chd), by 0.61 eV an atom; and RuO2 after H2O, by 0.15 eV an atom. The model keeps such atoms on top, for another dose to remove, so a real film may be less pure, or that solid. The precursor's carbon has no sink in the model's main runs, so any that stays shuts the face, and limits the growth by assumption. A lack of deposition by the precursor alone, or a window's upper end, is therefore no sign that it's stable. In the other limit, if its carbon can also become graphite with no barrier, which may be too easy, the precursor alone first goes on depositing at 350 °C in rev-vdW-DF2. Only bare C atoms and chains become graphite, so any other fragments can jam the face, and delay that by over 100 K. Growth counts as self-limited at 400 to 475 °C in optB88-vdW, but may not be saturated, since at up to 100 K less the deposit rises steeply with a longer dose.", "r²SCAN+rVV10": 648.0}, {"member": "Ru(acac)2(CO)2", "note": "None up to 923 K in RPBE. With shared crowding, none. The cycles already deposit from 473 K in rev-vdW-DF2 (solid C), 498 K in r²SCAN+rVV10 (solid C) and 423 K in optB88-vdW (solid C), and only the favouring of that solid keeps this from counting. How much of it would form wasn't calculated. At 325 °C rev-vdW-DF2 favours solid C after Ru(acac)2(CO)2, by 0.63 eV an atom; and RuO2 after H2O, by 0.10 eV an atom. The model keeps such atoms on top, for another dose to remove, so a real film may be less pure, or that solid. As the precursor lands, a ligand already lets go of much of its hold on the metal, so its binding includes that, and its first barriers aren't those of the whole molecule. Whether a search finds such a form is partly chance, and can make similar precursors' binding differ by over 2 eV. The precursor's carbon has no sink in the model's main runs, so any that stays shuts the face, and limits the growth by assumption. A lack of deposition by the precursor alone, or a window's upper end, is therefore no sign that it's stable. In the other limit, if its carbon can also become graphite with no barrier, which may be too easy, the precursor alone first goes on depositing at 150 °C in rev-vdW-DF2. Only bare C atoms and chains become graphite, so any other fragments can jam the face, and delay that by over 100 K.", "rev-vdW-DF2": 523.0, "r²SCAN+rVV10": 548.0, "optB88-vdW": 498.0}, {"member": "Ru(acac)3", "note": "None up to 923 K in RPBE. With shared crowding, none. The cycles already deposit from 498 K in rev-vdW-DF2 (solid C), 498 K in r²SCAN+rVV10 (solid C) and 423 K in optB88-vdW (solid C), and only the favouring of that solid keeps this from counting. How much of it would form wasn't calculated. At 350 °C rev-vdW-DF2 favours solid C after Ru(acac)3, by 0.57 eV an atom; and RuO2 after H2O, by 0.14 eV an atom. The model keeps such atoms on top, for another dose to remove, so a real film may be less pure, or that solid. As the precursor lands, a ligand already lets go of much of its hold on the metal, so its binding includes that, and its first barriers aren't those of the whole molecule. Whether a search finds such a form is partly chance, and can make similar precursors' binding differ by over 2 eV. The precursor's carbon has no sink in the model's main runs, so any that stays shuts the face, and limits the growth by assumption. A lack of deposition by the precursor alone, or a window's upper end, is therefore no sign that it's stable. In the other limit, if its carbon can also become graphite with no barrier, which may be too easy, the precursor alone first goes on depositing at 175 °C in rev-vdW-DF2. Only bare C atoms and chains become graphite, so any other fragments can jam the face, and delay that by over 100 K.", "rev-vdW-DF2": 548.0, "r²SCAN+rVV10": 548.0, "optB88-vdW": 523.0}, {"member": "Ru(chd)(CO)3", "note": "Perhaps lower in rev-vdW-DF2, optB88-vdW and RPBE. With shared crowding, 348 K. As the precursor lands, a ligand already lets go of much of its hold on the metal, so its binding includes that, and its first barriers aren't those of the whole molecule. Whether a search finds such a form is partly chance, and can make similar precursors' binding differ by over 2 eV. The precursor's carbon has no sink in the model's main runs, so any that stays shuts the face, and limits the growth by assumption. A lack of deposition by the precursor alone, or a window's upper end, is therefore no sign that it's stable. In the other limit, if its carbon can also become graphite with no barrier, which may be too easy, the precursor alone first goes on depositing at 75 °C in rev-vdW-DF2. Only bare C atoms and chains become graphite, so any other fragments can jam the face, and delay that by over 100 K.", "rev-vdW-DF2": 323.0, "r²SCAN+rVV10": 348.0, "optB88-vdW": 323.0, "RPBE": 323.0}, {"member": "Ru(cymene)(chd)", "note": "None up to 923 K in RPBE. With shared crowding, none. At 350 °C rev-vdW-DF2 favours solid C after Ru(cymene)(chd), by 0.46 eV an atom; and RuO2 after H2O, by 0.14 eV an atom. The model keeps such atoms on top, for another dose to remove, so a real film may be less pure, or that solid. The precursor's carbon has no sink in the model's main runs, so any that stays shuts the face, and limits the growth by assumption. A lack of deposition by the precursor alone, or a window's upper end, is therefore no sign that it's stable. In the other limit, if its carbon can also become graphite with no barrier, which may be too easy, the precursor alone first goes on depositing at 300 °C in rev-vdW-DF2. Only bare C atoms and chains become graphite, so any other fragments can jam the face, and delay that by over 100 K.", "rev-vdW-DF2": 548.0, "optB88-vdW": 523.0}, {"member": "Ru(dmbd)(CO)3", "note": "With shared crowding, none. The cycles already deposit from 498 K in rev-vdW-DF2 (solid C) and 523 K in r²SCAN+rVV10 (solid C), and only the favouring of that solid keeps this from counting. How much of it would form wasn't calculated. At 350 °C rev-vdW-DF2 favours solid C after Ru(dmbd)(CO)3, by 0.75 eV an atom; and RuO2 after H2O, by 0.14 eV an atom. The model keeps such atoms on top, for another dose to remove, so a real film may be less pure, or that solid. As the precursor lands, a ligand already lets go of much of its hold on the metal, so its binding includes that, and its first barriers aren't those of the whole molecule. Whether a search finds such a form is partly chance, and can make similar precursors' binding differ by over 2 eV. The precursor's carbon has no sink in the model's main runs, so any that stays shuts the face, and limits the growth by assumption. A lack of deposition by the precursor alone, or a window's upper end, is therefore no sign that it's stable. In the other limit, if its carbon can also become graphite with no barrier, which may be too easy, the precursor alone first goes on depositing at 275 °C in rev-vdW-DF2. Only bare C atoms and chains become graphite, so any other fragments can jam the face, and delay that by over 100 K.", "rev-vdW-DF2": 548.0, "r²SCAN+rVV10": 548.0, "optB88-vdW": 523.0}, {"member": "Ru(dmpd)2", "note": "None up to 923 K in RPBE. With shared crowding, none. The cycles already deposit from 448 K in rev-vdW-DF2 (solid C), 473 K in r²SCAN+rVV10 (solid C) and 423 K in optB88-vdW (solid C), and only the favouring of that solid keeps this from counting. How much of it would form wasn't calculated. At 325 °C rev-vdW-DF2 favours solid C after Ru(dmpd)2, by 0.60 eV an atom; and RuO2 after H2O, by 0.11 eV an atom. The model keeps such atoms on top, for another dose to remove, so a real film may be less pure, or that solid. The precursor's carbon has no sink in the model's main runs, so any that stays shuts the face, and limits the growth by assumption. A lack of deposition by the precursor alone, or a window's upper end, is therefore no sign that it's stable. In the other limit, if its carbon can also become graphite with no barrier, which may be too easy, the precursor alone first goes on depositing at 125 °C in rev-vdW-DF2. Only bare C atoms and chains become graphite, so any other fragments can jam the face, and delay that by over 100 K.", "rev-vdW-DF2": 498.0, "r²SCAN+rVV10": 523.0, "optB88-vdW": 473.0}, {"member": "Ru(tmm)(CO)3", "note": "With shared crowding, none. How much of it would form wasn't calculated. At 350 °C rev-vdW-DF2 favours solid C after Ru(tmm)(CO)3, by 0.76 eV an atom; and RuO2 after H2O, by 0.14 eV an atom. The model keeps such atoms on top, for another dose to remove, so a real film may be less pure, or that solid. The precursor's carbon has no sink in the model's main runs, so any that stays shuts the face, and limits the growth by assumption. A lack of deposition by the precursor alone, or a window's upper end, is therefore no sign that it's stable. In the other limit, if its carbon can also become graphite with no barrier, which may be too easy, the precursor alone first goes on depositing at 275 °C in rev-vdW-DF2. Only bare C atoms and chains become graphite, so any other fragments can jam the face, and delay that by over 100 K.", "rev-vdW-DF2": 548.0, "r²SCAN+rVV10": 548.0, "optB88-vdW": 523.0}, {"member": "RuCp2", "note": "None up to 923 K in RPBE. With shared crowding, none. At 350 °C rev-vdW-DF2 favours solid C after RuCp2, by 0.73 eV an atom; and RuO2 after H2O, by 0.13 eV an atom. The model keeps such atoms on top, for another dose to remove, so a real film may be less pure, or that solid. The precursor's carbon has no sink in the model's main runs, so any that stays shuts the face, and limits the growth by assumption. A lack of deposition by the precursor alone, or a window's upper end, is therefore no sign that it's stable. In the other limit, if its carbon can also become graphite with no barrier, which may be too easy, the precursor alone first goes on depositing at 325 °C in rev-vdW-DF2. Only bare C atoms and chains become graphite, so any other fragments can jam the face, and delay that by over 100 K."}]}, {"quantity": "the lowest temperature at which the precursor by itself goes on depositing its metal, or a carbide, nitride, oxide or phosphide of it, in K", "methods_and_checks": ["Our own mean-field simulations of thermal ALD on one face of the film, every 25 °C from 50 to 650 °C, with rate constants from plane-wave DFT: rev-vdW-DF2's structures and vibrations, and each functional's single points. Doses are 10 Pa of the precursor for 2 s and 100 Pa of each co-reactant for 10 s. optB88-vdW is close kin to rev-vdW-DF2, and RPBE has no dispersion, which can give a molecule a false barrier to landing. The model has only the film's own surface and buries free carbon only where a quantity says so, so it can miss the decomposition that ends a real window. It assumes that by-products never return, so that an uphill cycle can run, that a dose of Si or B limits itself, and that just one layer of a compound film can react in a cycle, and mixes freely. It also assumes that H and a co-reactant's own species don't crowd the precursor's, though in DFT's layers they do. Many windows rest on that, so a note gives rev-vdW-DF2's value with shared crowding where it differs. Each cycle has its own list of steps, whose choice can change a carbon-bearing precursor's growth hundreds of times, and decide whether there is any. A full layer can jam, since a step's products need their whole size in it, which can give a false lack of growth. Growth can be very sensitive to those sizes: making one residue 7% smaller cut one cycle's a hundredfold, and giving fragments that differ only in H their own sizes, in place of one, moved some onsets by over 200 K, in several functionals alike. Growth counts as the film's where it's near its composition, the precursor doesn't go on depositing with its residues, and no one foreign solid stays favoured, with over one atom a nm² of its foreign elements on the face, through all the doses (in unlimited growth, the precursor's) of the last cycle, or of most of the last ones where they swing. One usually is after some dose, so a real film may be impure. Growth doesn't count as self-limited where a longer dose of the precursor, or of a co-reactant with Al or Zn, was found to raise the deposit steeply, to several layers. All four functionals put every checked deposition from a halide, a carbonyl or RuO4 too far uphill, by about half of its enthalpy's mean size, so a lack of growth, or etching, may be false even where they agree. This model missed our pass mark against published processes (70% of each outcome right, and temperatures within 50 K, better than guessing their median and 75% in order). So did an earlier version, whose cases guided its changes. It ran at its own doses, on flat faces, and is fitted to no case, but wasn't built blind to any. Growth counted, self-limited or not, at any temperature that the paper tried, unless one foreign solid stayed favoured. The figures are rev-vdW-DF2's. Its new cases are too few for a pass. Of 6 processes that grew the metal, it grew it in 3, but all of those are just old cases with one more dose. In 6 that grew an oxide or a nitride, it grew no metal, but nothing else either. For 7 precursors, its temperatures of decomposition were a mean 219 K from the published ones (42% of the absolute temperature; +162 K with its sign), or 120 K (23%; +40 K) if their carbon can become graphite, against 85 K for guessing their median. Many of the published ones are only upper bounds, and one is disputed. On the old cases, which are no test of the changes, it grew the metal in 19 of the 24 that did (RPBE in 4, and rev-vdW-DF2 in 2 if every adsorbate crowds every other), and wrongly in 3 of the 11 that didn't. It was off by 78 K (16%; +58 K) in 18 lowest reported temperatures of growth, against 47 K for guessing, and by 267 K (50%; +255 K) in 8 of decomposition, or 126 K (24%; +37 K) with graphite, against 86 K. Temperatures outside 50 to 650 °C count as those ends, and without graphite 9 of the 15 precursors didn't decompose below 650 °C. Most of the processes that grew the metal burn the ligands of Ru, Rh or Ir, and none confirms the model's growth from a chloride, or of a silicide or an aluminide. The model also missed our pass mark on published processes for Co, Cu, Ni, Pt, W and four nitrides, with no silicide or aluminide among them. They were listed beforehand, but the model was then changed after runs on closely related cycles, and a few weren't calculated. In rev-vdW-DF2 it grew the metal in 13 of 15 that did (7 if every adsorbate crowds every other, and 4 in RPBE), though two of those were only a Cu precursor's own decomposition. The count stayed at 13 until more of nitrogen's steps were added, which made it 14, but that came after these results had been seen, so the gain is no test. It grew the metal in just 2 of 12 more that had been set aside as poorer tests. It grew a conducting nitride in 2 of 10 that did, and only from 450 °C. Of 28 that gave an oxide, another nitride or nothing, it wrongly grew the conductor in 11 (4 with that crowding), and nothing in 14. With O₂ or O₃ as the only co-reactant, all 12 processes of Co, Cu, Ni and W really gave oxides, but it gave the metal in 7. It was off by a mean 122 K (23% of the absolute temperature; +89 K with its sign) in 11 lowest reported temperatures of growth, most of all on the nitrides, against 79 K for guessing their median. In 11 temperatures of decomposition, many only bounds and none on Cu or Ni, it was off by 264 K (51%; +264 K), or 135 K (26%; +84 K) with graphite, against 66 K. Those figures count as 650 °C the 2 that didn't grow below that, and the 7 that didn't decompose (1 with graphite)."], "members": [{"member": "Ru(C2H5)Cp(CO)2", "note": "No temperature can be given in rev-vdW-DF2, r²SCAN+rVV10, optB88-vdW and RPBE. The precursor's carbon has no sink in the model's main runs, so any that stays shuts the face, and limits the growth by assumption. A lack of deposition by the precursor alone, or a window's upper end, is therefore no sign that it's stable. In the other limit, if its carbon can also become graphite with no barrier, which may be too easy, the precursor alone first goes on depositing at 325 °C in rev-vdW-DF2. Only bare C atoms and chains become graphite, so any other fragments can jam the face, and delay that by over 100 K."}, {"member": "Ru(C6H6)(chd)", "note": "No temperature can be given in rev-vdW-DF2, optB88-vdW and RPBE. The precursor's carbon has no sink in the model's main runs, so any that stays shuts the face, and limits the growth by assumption. A lack of deposition by the precursor alone, or a window's upper end, is therefore no sign that it's stable. In the other limit, if its carbon can also become graphite with no barrier, which may be too easy, the precursor alone first goes on depositing at 325 °C in rev-vdW-DF2. Only bare C atoms and chains become graphite, so any other fragments can jam the face, and delay that by over 100 K.", "r²SCAN+rVV10": 348.0}, {"member": "Ru(CH2CHCHCH2)(PhEt)", "note": "No temperature can be given in rev-vdW-DF2, r²SCAN+rVV10, optB88-vdW and RPBE. As the precursor lands, a ligand already lets go of much of its hold on the metal, so its binding includes that, and its first barriers aren't those of the whole molecule. Whether a search finds such a form is partly chance, and can make similar precursors' binding differ by over 2 eV. The precursor's carbon has no sink in the model's main runs, so any that stays shuts the face, and limits the growth by assumption. A lack of deposition by the precursor alone, or a window's upper end, is therefore no sign that it's stable. In the other limit, if its carbon can also become graphite with no barrier, which may be too easy, the precursor alone first goes on depositing at 400 °C in rev-vdW-DF2. Only bare C atoms and chains become graphite, so any other fragments can jam the face, and delay that by over 100 K."}, {"member": "Ru(EtCp)(dmpd)", "note": "No temperature can be given in rev-vdW-DF2, r²SCAN+rVV10, optB88-vdW and RPBE. The precursor's carbon has no sink in the model's main runs, so any that stays shuts the face, and limits the growth by assumption. A lack of deposition by the precursor alone, or a window's upper end, is therefore no sign that it's stable. In the other limit, if its carbon can also become graphite with no barrier, which may be too easy, the precursor alone first goes on depositing at 300 °C in rev-vdW-DF2. Only bare C atoms and chains become graphite, so any other fragments can jam the face, and delay that by over 100 K."}, {"member": "Ru(EtCp)2", "note": "No temperature can be given in rev-vdW-DF2, r²SCAN+rVV10, optB88-vdW and RPBE. The precursor's carbon has no sink in the model's main runs, so any that stays shuts the face, and limits the growth by assumption. A lack of deposition by the precursor alone, or a window's upper end, is therefore no sign that it's stable. In the other limit, if its carbon can also become graphite with no barrier, which may be too easy, the precursor alone first goes on depositing at 325 °C in rev-vdW-DF2. Only bare C atoms and chains become graphite, so any other fragments can jam the face, and delay that by over 100 K."}, {"member": "Ru(Me-amd)2(CO)2", "note": "No temperature can be given in rev-vdW-DF2, r²SCAN+rVV10, optB88-vdW and RPBE. As the precursor lands, a ligand already lets go of much of its hold on the metal, so its binding includes that, and its first barriers aren't those of the whole molecule. Whether a search finds such a form is partly chance, and can make similar precursors' binding differ by over 2 eV. The precursor's carbon has no sink in the model's main runs, so any that stays shuts the face, and limits the growth by assumption. A lack of deposition by the precursor alone, or a window's upper end, is therefore no sign that it's stable. In the other limit, if its carbon can also become graphite with no barrier, which may be too easy, the precursor alone first goes on depositing at 125 °C in rev-vdW-DF2. Only bare C atoms and chains become graphite, so any other fragments can jam the face, and delay that by over 100 K."}, {"member": "Ru(PhEt)(chd)", "note": "No temperature can be given in rev-vdW-DF2, r²SCAN+rVV10, optB88-vdW and RPBE. The precursor's carbon has no sink in the model's main runs, so any that stays shuts the face, and limits the growth by assumption. A lack of deposition by the precursor alone, or a window's upper end, is therefore no sign that it's stable. In the other limit, if its carbon can also become graphite with no barrier, which may be too easy, the precursor alone first goes on depositing at 350 °C in rev-vdW-DF2. Only bare C atoms and chains become graphite, so any other fragments can jam the face, and delay that by over 100 K."}, {"member": "Ru(acac)2(CO)2", "note": "No temperature can be given in rev-vdW-DF2, r²SCAN+rVV10, optB88-vdW and RPBE. As the precursor lands, a ligand already lets go of much of its hold on the metal, so its binding includes that, and its first barriers aren't those of the whole molecule. Whether a search finds such a form is partly chance, and can make similar precursors' binding differ by over 2 eV. The precursor's carbon has no sink in the model's main runs, so any that stays shuts the face, and limits the growth by assumption. A lack of deposition by the precursor alone, or a window's upper end, is therefore no sign that it's stable. In the other limit, if its carbon can also become graphite with no barrier, which may be too easy, the precursor alone first goes on depositing at 150 °C in rev-vdW-DF2. Only bare C atoms and chains become graphite, so any other fragments can jam the face, and delay that by over 100 K."}, {"member": "Ru(acac)3", "note": "No temperature can be given in rev-vdW-DF2, r²SCAN+rVV10, optB88-vdW and RPBE. As the precursor lands, a ligand already lets go of much of its hold on the metal, so its binding includes that, and its first barriers aren't those of the whole molecule. Whether a search finds such a form is partly chance, and can make similar precursors' binding differ by over 2 eV. The precursor's carbon has no sink in the model's main runs, so any that stays shuts the face, and limits the growth by assumption. A lack of deposition by the precursor alone, or a window's upper end, is therefore no sign that it's stable. In the other limit, if its carbon can also become graphite with no barrier, which may be too easy, the precursor alone first goes on depositing at 175 °C in rev-vdW-DF2. Only bare C atoms and chains become graphite, so any other fragments can jam the face, and delay that by over 100 K."}, {"member": "Ru(chd)(CO)3", "note": "Perhaps lower in RPBE. As the precursor lands, a ligand already lets go of much of its hold on the metal, so its binding includes that, and its first barriers aren't those of the whole molecule. Whether a search finds such a form is partly chance, and can make similar precursors' binding differ by over 2 eV. The precursor's carbon has no sink in the model's main runs, so any that stays shuts the face, and limits the growth by assumption. A lack of deposition by the precursor alone, or a window's upper end, is therefore no sign that it's stable. In the other limit, if its carbon can also become graphite with no barrier, which may be too easy, the precursor alone first goes on depositing at 75 °C in rev-vdW-DF2. Only bare C atoms and chains become graphite, so any other fragments can jam the face, and delay that by over 100 K.", "rev-vdW-DF2": 348.0, "r²SCAN+rVV10": 373.0, "optB88-vdW": 348.0, "RPBE": 323.0}, {"member": "Ru(cymene)(chd)", "note": "No temperature can be given in rev-vdW-DF2, r²SCAN+rVV10, optB88-vdW and RPBE. The precursor's carbon has no sink in the model's main runs, so any that stays shuts the face, and limits the growth by assumption. A lack of deposition by the precursor alone, or a window's upper end, is therefore no sign that it's stable. In the other limit, if its carbon can also become graphite with no barrier, which may be too easy, the precursor alone first goes on depositing at 300 °C in rev-vdW-DF2. Only bare C atoms and chains become graphite, so any other fragments can jam the face, and delay that by over 100 K."}, {"member": "Ru(dmbd)(CO)3", "note": "No temperature can be given in rev-vdW-DF2, r²SCAN+rVV10, optB88-vdW and RPBE. As the precursor lands, a ligand already lets go of much of its hold on the metal, so its binding includes that, and its first barriers aren't those of the whole molecule. Whether a search finds such a form is partly chance, and can make similar precursors' binding differ by over 2 eV. The precursor's carbon has no sink in the model's main runs, so any that stays shuts the face, and limits the growth by assumption. A lack of deposition by the precursor alone, or a window's upper end, is therefore no sign that it's stable. In the other limit, if its carbon can also become graphite with no barrier, which may be too easy, the precursor alone first goes on depositing at 275 °C in rev-vdW-DF2. Only bare C atoms and chains become graphite, so any other fragments can jam the face, and delay that by over 100 K."}, {"member": "Ru(dmpd)2", "note": "No temperature can be given in rev-vdW-DF2, r²SCAN+rVV10, optB88-vdW and RPBE. The precursor's carbon has no sink in the model's main runs, so any that stays shuts the face, and limits the growth by assumption. A lack of deposition by the precursor alone, or a window's upper end, is therefore no sign that it's stable. In the other limit, if its carbon can also become graphite with no barrier, which may be too easy, the precursor alone first goes on depositing at 125 °C in rev-vdW-DF2. Only bare C atoms and chains become graphite, so any other fragments can jam the face, and delay that by over 100 K."}, {"member": "Ru(tmm)(CO)3", "note": "No temperature can be given in rev-vdW-DF2, r²SCAN+rVV10, optB88-vdW and RPBE. The precursor's carbon has no sink in the model's main runs, so any that stays shuts the face, and limits the growth by assumption. A lack of deposition by the precursor alone, or a window's upper end, is therefore no sign that it's stable. In the other limit, if its carbon can also become graphite with no barrier, which may be too easy, the precursor alone first goes on depositing at 275 °C in rev-vdW-DF2. Only bare C atoms and chains become graphite, so any other fragments can jam the face, and delay that by over 100 K."}, {"member": "RuCp2", "note": "No temperature can be given in rev-vdW-DF2, r²SCAN+rVV10, optB88-vdW and RPBE. The precursor's carbon has no sink in the model's main runs, so any that stays shuts the face, and limits the growth by assumption. A lack of deposition by the precursor alone, or a window's upper end, is therefore no sign that it's stable. In the other limit, if its carbon can also become graphite with no barrier, which may be too easy, the precursor alone first goes on depositing at 325 °C in rev-vdW-DF2. Only bare C atoms and chains become graphite, so any other fragments can jam the face, and delay that by over 100 K."}]}, {"quantity": "the lowest temperature at which one dose of the precursor by itself leaves a C atom a nm² in broken ligands, in K", "methods_and_checks": ["Our own mean-field simulations of thermal ALD on one face of the film, every 25 °C from 50 to 650 °C, with rate constants from plane-wave DFT: rev-vdW-DF2's structures and vibrations, and each functional's single points. Doses are 10 Pa of the precursor for 2 s and 100 Pa of each co-reactant for 10 s. optB88-vdW is close kin to rev-vdW-DF2, and RPBE has no dispersion, which can give a molecule a false barrier to landing. The model has only the film's own surface and buries free carbon only where a quantity says so, so it can miss the decomposition that ends a real window. It assumes that by-products never return, so that an uphill cycle can run, that a dose of Si or B limits itself, and that just one layer of a compound film can react in a cycle, and mixes freely. It also assumes that H and a co-reactant's own species don't crowd the precursor's, though in DFT's layers they do. Many windows rest on that, so a note gives rev-vdW-DF2's value with shared crowding where it differs. Each cycle has its own list of steps, whose choice can change a carbon-bearing precursor's growth hundreds of times, and decide whether there is any. A full layer can jam, since a step's products need their whole size in it, which can give a false lack of growth. Growth can be very sensitive to those sizes: making one residue 7% smaller cut one cycle's a hundredfold, and giving fragments that differ only in H their own sizes, in place of one, moved some onsets by over 200 K, in several functionals alike. Growth counts as the film's where it's near its composition, the precursor doesn't go on depositing with its residues, and no one foreign solid stays favoured, with over one atom a nm² of its foreign elements on the face, through all the doses (in unlimited growth, the precursor's) of the last cycle, or of most of the last ones where they swing. One usually is after some dose, so a real film may be impure. Growth doesn't count as self-limited where a longer dose of the precursor, or of a co-reactant with Al or Zn, was found to raise the deposit steeply, to several layers. All four functionals put every checked deposition from a halide, a carbonyl or RuO4 too far uphill, by about half of its enthalpy's mean size, so a lack of growth, or etching, may be false even where they agree. This model missed our pass mark against published processes (70% of each outcome right, and temperatures within 50 K, better than guessing their median and 75% in order). So did an earlier version, whose cases guided its changes. It ran at its own doses, on flat faces, and is fitted to no case, but wasn't built blind to any. Growth counted, self-limited or not, at any temperature that the paper tried, unless one foreign solid stayed favoured. The figures are rev-vdW-DF2's. Its new cases are too few for a pass. Of 6 processes that grew the metal, it grew it in 3, but all of those are just old cases with one more dose. In 6 that grew an oxide or a nitride, it grew no metal, but nothing else either. For 7 precursors, its temperatures of decomposition were a mean 219 K from the published ones (42% of the absolute temperature; +162 K with its sign), or 120 K (23%; +40 K) if their carbon can become graphite, against 85 K for guessing their median. Many of the published ones are only upper bounds, and one is disputed. On the old cases, which are no test of the changes, it grew the metal in 19 of the 24 that did (RPBE in 4, and rev-vdW-DF2 in 2 if every adsorbate crowds every other), and wrongly in 3 of the 11 that didn't. It was off by 78 K (16%; +58 K) in 18 lowest reported temperatures of growth, against 47 K for guessing, and by 267 K (50%; +255 K) in 8 of decomposition, or 126 K (24%; +37 K) with graphite, against 86 K. Temperatures outside 50 to 650 °C count as those ends, and without graphite 9 of the 15 precursors didn't decompose below 650 °C. Most of the processes that grew the metal burn the ligands of Ru, Rh or Ir, and none confirms the model's growth from a chloride, or of a silicide or an aluminide. The model also missed our pass mark on published processes for Co, Cu, Ni, Pt, W and four nitrides, with no silicide or aluminide among them. They were listed beforehand, but the model was then changed after runs on closely related cycles, and a few weren't calculated. In rev-vdW-DF2 it grew the metal in 13 of 15 that did (7 if every adsorbate crowds every other, and 4 in RPBE), though two of those were only a Cu precursor's own decomposition. The count stayed at 13 until more of nitrogen's steps were added, which made it 14, but that came after these results had been seen, so the gain is no test. It grew the metal in just 2 of 12 more that had been set aside as poorer tests. It grew a conducting nitride in 2 of 10 that did, and only from 450 °C. Of 28 that gave an oxide, another nitride or nothing, it wrongly grew the conductor in 11 (4 with that crowding), and nothing in 14. With O₂ or O₃ as the only co-reactant, all 12 processes of Co, Cu, Ni and W really gave oxides, but it gave the metal in 7. It was off by a mean 122 K (23% of the absolute temperature; +89 K with its sign) in 11 lowest reported temperatures of growth, most of all on the nitrides, against 79 K for guessing their median. In 11 temperatures of decomposition, many only bounds and none on Cu or Ni, it was off by 264 K (51%; +264 K), or 135 K (26%; +84 K) with graphite, against 66 K. Those figures count as 650 °C the 2 that didn't grow below that, and the 7 that didn't decompose (1 with graphite)."], "members": [{"member": "Ru(C2H5)Cp(CO)2", "note": "Perhaps lower in rev-vdW-DF2, r²SCAN+rVV10, optB88-vdW and RPBE. The precursor's carbon has no sink in the model's main runs, so any that stays shuts the face, and limits the growth by assumption. A lack of deposition by the precursor alone, or a window's upper end, is therefore no sign that it's stable. In the other limit, if its carbon can also become graphite with no barrier, which may be too easy, the precursor alone first goes on depositing at 325 °C in rev-vdW-DF2. Only bare C atoms and chains become graphite, so any other fragments can jam the face, and delay that by over 100 K.", "rev-vdW-DF2": 323.0, "r²SCAN+rVV10": 323.0, "optB88-vdW": 323.0, "RPBE": 323.0}, {"member": "Ru(C6H6)(chd)", "note": "None up to 923 K in RPBE. Perhaps lower in rev-vdW-DF2, r²SCAN+rVV10 and optB88-vdW. The precursor's carbon has no sink in the model's main runs, so any that stays shuts the face, and limits the growth by assumption. A lack of deposition by the precursor alone, or a window's upper end, is therefore no sign that it's stable. In the other limit, if its carbon can also become graphite with no barrier, which may be too easy, the precursor alone first goes on depositing at 325 °C in rev-vdW-DF2. Only bare C atoms and chains become graphite, so any other fragments can jam the face, and delay that by over 100 K.", "rev-vdW-DF2": 323.0, "r²SCAN+rVV10": 323.0, "optB88-vdW": 323.0}, {"member": "Ru(CH2CHCHCH2)(PhEt)", "note": "Perhaps lower in rev-vdW-DF2, r²SCAN+rVV10, optB88-vdW and RPBE. As the precursor lands, a ligand already lets go of much of its hold on the metal, so its binding includes that, and its first barriers aren't those of the whole molecule. Whether a search finds such a form is partly chance, and can make similar precursors' binding differ by over 2 eV. The precursor's carbon has no sink in the model's main runs, so any that stays shuts the face, and limits the growth by assumption. A lack of deposition by the precursor alone, or a window's upper end, is therefore no sign that it's stable. In the other limit, if its carbon can also become graphite with no barrier, which may be too easy, the precursor alone first goes on depositing at 400 °C in rev-vdW-DF2. Only bare C atoms and chains become graphite, so any other fragments can jam the face, and delay that by over 100 K.", "rev-vdW-DF2": 323.0, "r²SCAN+rVV10": 323.0, "optB88-vdW": 323.0, "RPBE": 323.0}, {"member": "Ru(EtCp)(dmpd)", "note": "None up to 923 K in RPBE. Perhaps lower in rev-vdW-DF2, r²SCAN+rVV10 and optB88-vdW. The precursor's carbon has no sink in the model's main runs, so any that stays shuts the face, and limits the growth by assumption. A lack of deposition by the precursor alone, or a window's upper end, is therefore no sign that it's stable. In the other limit, if its carbon can also become graphite with no barrier, which may be too easy, the precursor alone first goes on depositing at 300 °C in rev-vdW-DF2. Only bare C atoms and chains become graphite, so any other fragments can jam the face, and delay that by over 100 K.", "rev-vdW-DF2": 323.0, "r²SCAN+rVV10": 323.0, "optB88-vdW": 323.0}, {"member": "Ru(EtCp)2", "note": "None up to 923 K in RPBE. Perhaps lower in rev-vdW-DF2, r²SCAN+rVV10 and optB88-vdW. The precursor's carbon has no sink in the model's main runs, so any that stays shuts the face, and limits the growth by assumption. A lack of deposition by the precursor alone, or a window's upper end, is therefore no sign that it's stable. In the other limit, if its carbon can also become graphite with no barrier, which may be too easy, the precursor alone first goes on depositing at 325 °C in rev-vdW-DF2. Only bare C atoms and chains become graphite, so any other fragments can jam the face, and delay that by over 100 K.", "rev-vdW-DF2": 323.0, "r²SCAN+rVV10": 323.0, "optB88-vdW": 323.0}, {"member": "Ru(Me-amd)2(CO)2", "note": "Perhaps lower in rev-vdW-DF2, r²SCAN+rVV10, optB88-vdW and RPBE. As the precursor lands, a ligand already lets go of much of its hold on the metal, so its binding includes that, and its first barriers aren't those of the whole molecule. Whether a search finds such a form is partly chance, and can make similar precursors' binding differ by over 2 eV. The precursor's carbon has no sink in the model's main runs, so any that stays shuts the face, and limits the growth by assumption. A lack of deposition by the precursor alone, or a window's upper end, is therefore no sign that it's stable. In the other limit, if its carbon can also become graphite with no barrier, which may be too easy, the precursor alone first goes on depositing at 125 °C in rev-vdW-DF2. Only bare C atoms and chains become graphite, so any other fragments can jam the face, and delay that by over 100 K.", "rev-vdW-DF2": 323.0, "r²SCAN+rVV10": 323.0, "optB88-vdW": 323.0, "RPBE": 323.0}, {"member": "Ru(PhEt)(chd)", "note": "None up to 923 K in RPBE. Perhaps lower in rev-vdW-DF2, r²SCAN+rVV10 and optB88-vdW. The precursor's carbon has no sink in the model's main runs, so any that stays shuts the face, and limits the growth by assumption. A lack of deposition by the precursor alone, or a window's upper end, is therefore no sign that it's stable. In the other limit, if its carbon can also become graphite with no barrier, which may be too easy, the precursor alone first goes on depositing at 350 °C in rev-vdW-DF2. Only bare C atoms and chains become graphite, so any other fragments can jam the face, and delay that by over 100 K.", "rev-vdW-DF2": 323.0, "r²SCAN+rVV10": 323.0, "optB88-vdW": 323.0}, {"member": "Ru(acac)2(CO)2", "note": "Perhaps lower in rev-vdW-DF2, r²SCAN+rVV10, optB88-vdW and RPBE. As the precursor lands, a ligand already lets go of much of its hold on the metal, so its binding includes that, and its first barriers aren't those of the whole molecule. Whether a search finds such a form is partly chance, and can make similar precursors' binding differ by over 2 eV. The precursor's carbon has no sink in the model's main runs, so any that stays shuts the face, and limits the growth by assumption. A lack of deposition by the precursor alone, or a window's upper end, is therefore no sign that it's stable. In the other limit, if its carbon can also become graphite with no barrier, which may be too easy, the precursor alone first goes on depositing at 150 °C in rev-vdW-DF2. Only bare C atoms and chains become graphite, so any other fragments can jam the face, and delay that by over 100 K.", "rev-vdW-DF2": 323.0, "r²SCAN+rVV10": 323.0, "optB88-vdW": 323.0, "RPBE": 323.0}, {"member": "Ru(acac)3", "note": "Perhaps lower in rev-vdW-DF2, r²SCAN+rVV10, optB88-vdW and RPBE. As the precursor lands, a ligand already lets go of much of its hold on the metal, so its binding includes that, and its first barriers aren't those of the whole molecule. Whether a search finds such a form is partly chance, and can make similar precursors' binding differ by over 2 eV. The precursor's carbon has no sink in the model's main runs, so any that stays shuts the face, and limits the growth by assumption. A lack of deposition by the precursor alone, or a window's upper end, is therefore no sign that it's stable. In the other limit, if its carbon can also become graphite with no barrier, which may be too easy, the precursor alone first goes on depositing at 175 °C in rev-vdW-DF2. Only bare C atoms and chains become graphite, so any other fragments can jam the face, and delay that by over 100 K.", "rev-vdW-DF2": 323.0, "r²SCAN+rVV10": 323.0, "optB88-vdW": 323.0, "RPBE": 323.0}, {"member": "Ru(chd)(CO)3", "note": "As the precursor lands, a ligand already lets go of much of its hold on the metal, so its binding includes that, and its first barriers aren't those of the whole molecule. Whether a search finds such a form is partly chance, and can make similar precursors' binding differ by over 2 eV. The precursor's carbon has no sink in the model's main runs, so any that stays shuts the face, and limits the growth by assumption. A lack of deposition by the precursor alone, or a window's upper end, is therefore no sign that it's stable. In the other limit, if its carbon can also become graphite with no barrier, which may be too easy, the precursor alone first goes on depositing at 75 °C in rev-vdW-DF2. Only bare C atoms and chains become graphite, so any other fragments can jam the face, and delay that by over 100 K.", "RPBE": 548.0}, {"member": "Ru(cymene)(chd)", "note": "None up to 923 K in RPBE. Perhaps lower in rev-vdW-DF2, r²SCAN+rVV10 and optB88-vdW. The precursor's carbon has no sink in the model's main runs, so any that stays shuts the face, and limits the growth by assumption. A lack of deposition by the precursor alone, or a window's upper end, is therefore no sign that it's stable. In the other limit, if its carbon can also become graphite with no barrier, which may be too easy, the precursor alone first goes on depositing at 300 °C in rev-vdW-DF2. Only bare C atoms and chains become graphite, so any other fragments can jam the face, and delay that by over 100 K.", "rev-vdW-DF2": 323.0, "r²SCAN+rVV10": 323.0, "optB88-vdW": 323.0}, {"member": "Ru(dmbd)(CO)3", "note": "Perhaps lower in rev-vdW-DF2, r²SCAN+rVV10, optB88-vdW and RPBE. As the precursor lands, a ligand already lets go of much of its hold on the metal, so its binding includes that, and its first barriers aren't those of the whole molecule. Whether a search finds such a form is partly chance, and can make similar precursors' binding differ by over 2 eV. The precursor's carbon has no sink in the model's main runs, so any that stays shuts the face, and limits the growth by assumption. A lack of deposition by the precursor alone, or a window's upper end, is therefore no sign that it's stable. In the other limit, if its carbon can also become graphite with no barrier, which may be too easy, the precursor alone first goes on depositing at 275 °C in rev-vdW-DF2. Only bare C atoms and chains become graphite, so any other fragments can jam the face, and delay that by over 100 K.", "rev-vdW-DF2": 323.0, "r²SCAN+rVV10": 323.0, "optB88-vdW": 323.0, "RPBE": 323.0}, {"member": "Ru(dmpd)2", "note": "None up to 923 K in RPBE. Perhaps lower in rev-vdW-DF2, r²SCAN+rVV10 and optB88-vdW. The precursor's carbon has no sink in the model's main runs, so any that stays shuts the face, and limits the growth by assumption. A lack of deposition by the precursor alone, or a window's upper end, is therefore no sign that it's stable. In the other limit, if its carbon can also become graphite with no barrier, which may be too easy, the precursor alone first goes on depositing at 125 °C in rev-vdW-DF2. Only bare C atoms and chains become graphite, so any other fragments can jam the face, and delay that by over 100 K.", "rev-vdW-DF2": 323.0, "r²SCAN+rVV10": 323.0, "optB88-vdW": 323.0}, {"member": "Ru(tmm)(CO)3", "note": "Perhaps lower in rev-vdW-DF2, r²SCAN+rVV10, optB88-vdW and RPBE. The precursor's carbon has no sink in the model's main runs, so any that stays shuts the face, and limits the growth by assumption. A lack of deposition by the precursor alone, or a window's upper end, is therefore no sign that it's stable. In the other limit, if its carbon can also become graphite with no barrier, which may be too easy, the precursor alone first goes on depositing at 275 °C in rev-vdW-DF2. Only bare C atoms and chains become graphite, so any other fragments can jam the face, and delay that by over 100 K.", "rev-vdW-DF2": 323.0, "r²SCAN+rVV10": 323.0, "optB88-vdW": 323.0, "RPBE": 323.0}, {"member": "RuCp2", "note": "None up to 923 K in RPBE. Perhaps lower in rev-vdW-DF2, r²SCAN+rVV10 and optB88-vdW. The precursor's carbon has no sink in the model's main runs, so any that stays shuts the face, and limits the growth by assumption. A lack of deposition by the precursor alone, or a window's upper end, is therefore no sign that it's stable. In the other limit, if its carbon can also become graphite with no barrier, which may be too easy, the precursor alone first goes on depositing at 325 °C in rev-vdW-DF2. Only bare C atoms and chains become graphite, so any other fragments can jam the face, and delay that by over 100 K.", "rev-vdW-DF2": 323.0, "r²SCAN+rVV10": 323.0, "optB88-vdW": 323.0}]}, {"quantity": "the lowest temperature at which the precursor by itself goes on depositing if its carbon can also become graphite with no barrier, in K", "methods_and_checks": ["Our own mean-field simulations of thermal ALD on one face of the film, every 25 °C from 50 to 650 °C, with rate constants from plane-wave DFT: rev-vdW-DF2's structures and vibrations, and each functional's single points. Doses are 10 Pa of the precursor for 2 s and 100 Pa of each co-reactant for 10 s. optB88-vdW is close kin to rev-vdW-DF2, and RPBE has no dispersion, which can give a molecule a false barrier to landing. The model has only the film's own surface and buries free carbon only where a quantity says so, so it can miss the decomposition that ends a real window. It assumes that by-products never return, so that an uphill cycle can run, that a dose of Si or B limits itself, and that just one layer of a compound film can react in a cycle, and mixes freely. It also assumes that H and a co-reactant's own species don't crowd the precursor's, though in DFT's layers they do. Many windows rest on that, so a note gives rev-vdW-DF2's value with shared crowding where it differs. Each cycle has its own list of steps, whose choice can change a carbon-bearing precursor's growth hundreds of times, and decide whether there is any. A full layer can jam, since a step's products need their whole size in it, which can give a false lack of growth. Growth can be very sensitive to those sizes: making one residue 7% smaller cut one cycle's a hundredfold, and giving fragments that differ only in H their own sizes, in place of one, moved some onsets by over 200 K, in several functionals alike. Growth counts as the film's where it's near its composition, the precursor doesn't go on depositing with its residues, and no one foreign solid stays favoured, with over one atom a nm² of its foreign elements on the face, through all the doses (in unlimited growth, the precursor's) of the last cycle, or of most of the last ones where they swing. One usually is after some dose, so a real film may be impure. Growth doesn't count as self-limited where a longer dose of the precursor, or of a co-reactant with Al or Zn, was found to raise the deposit steeply, to several layers. All four functionals put every checked deposition from a halide, a carbonyl or RuO4 too far uphill, by about half of its enthalpy's mean size, so a lack of growth, or etching, may be false even where they agree. This model missed our pass mark against published processes (70% of each outcome right, and temperatures within 50 K, better than guessing their median and 75% in order). So did an earlier version, whose cases guided its changes. It ran at its own doses, on flat faces, and is fitted to no case, but wasn't built blind to any. Growth counted, self-limited or not, at any temperature that the paper tried, unless one foreign solid stayed favoured. The figures are rev-vdW-DF2's. Its new cases are too few for a pass. Of 6 processes that grew the metal, it grew it in 3, but all of those are just old cases with one more dose. In 6 that grew an oxide or a nitride, it grew no metal, but nothing else either. For 7 precursors, its temperatures of decomposition were a mean 219 K from the published ones (42% of the absolute temperature; +162 K with its sign), or 120 K (23%; +40 K) if their carbon can become graphite, against 85 K for guessing their median. Many of the published ones are only upper bounds, and one is disputed. On the old cases, which are no test of the changes, it grew the metal in 19 of the 24 that did (RPBE in 4, and rev-vdW-DF2 in 2 if every adsorbate crowds every other), and wrongly in 3 of the 11 that didn't. It was off by 78 K (16%; +58 K) in 18 lowest reported temperatures of growth, against 47 K for guessing, and by 267 K (50%; +255 K) in 8 of decomposition, or 126 K (24%; +37 K) with graphite, against 86 K. Temperatures outside 50 to 650 °C count as those ends, and without graphite 9 of the 15 precursors didn't decompose below 650 °C. Most of the processes that grew the metal burn the ligands of Ru, Rh or Ir, and none confirms the model's growth from a chloride, or of a silicide or an aluminide. The model also missed our pass mark on published processes for Co, Cu, Ni, Pt, W and four nitrides, with no silicide or aluminide among them. They were listed beforehand, but the model was then changed after runs on closely related cycles, and a few weren't calculated. In rev-vdW-DF2 it grew the metal in 13 of 15 that did (7 if every adsorbate crowds every other, and 4 in RPBE), though two of those were only a Cu precursor's own decomposition. The count stayed at 13 until more of nitrogen's steps were added, which made it 14, but that came after these results had been seen, so the gain is no test. It grew the metal in just 2 of 12 more that had been set aside as poorer tests. It grew a conducting nitride in 2 of 10 that did, and only from 450 °C. Of 28 that gave an oxide, another nitride or nothing, it wrongly grew the conductor in 11 (4 with that crowding), and nothing in 14. With O₂ or O₃ as the only co-reactant, all 12 processes of Co, Cu, Ni and W really gave oxides, but it gave the metal in 7. It was off by a mean 122 K (23% of the absolute temperature; +89 K with its sign) in 11 lowest reported temperatures of growth, most of all on the nitrides, against 79 K for guessing their median. In 11 temperatures of decomposition, many only bounds and none on Cu or Ni, it was off by 264 K (51%; +264 K), or 135 K (26%; +84 K) with graphite, against 66 K. Those figures count as 650 °C the 2 that didn't grow below that, and the 7 that didn't decompose (1 with graphite)."], "members": [{"member": "Ru(C2H5)Cp(CO)2", "note": "No temperature can be given in RPBE. The precursor's carbon has no sink in the model's main runs, so any that stays shuts the face, and limits the growth by assumption. A lack of deposition by the precursor alone, or a window's upper end, is therefore no sign that it's stable. In the other limit, if its carbon can also become graphite with no barrier, which may be too easy, the precursor alone first goes on depositing at 325 °C in rev-vdW-DF2. Only bare C atoms and chains become graphite, so any other fragments can jam the face, and delay that by over 100 K."}, {"member": "Ru(C6H6)(chd)", "note": "No temperature can be given in RPBE. The precursor's carbon has no sink in the model's main runs, so any that stays shuts the face, and limits the growth by assumption. A lack of deposition by the precursor alone, or a window's upper end, is therefore no sign that it's stable. In the other limit, if its carbon can also become graphite with no barrier, which may be too easy, the precursor alone first goes on depositing at 325 °C in rev-vdW-DF2. Only bare C atoms and chains become graphite, so any other fragments can jam the face, and delay that by over 100 K.", "r²SCAN+rVV10": 348.0}, {"member": "Ru(CH2CHCHCH2)(PhEt)", "note": "As the precursor lands, a ligand already lets go of much of its hold on the metal, so its binding includes that, and its first barriers aren't those of the whole molecule. Whether a search finds such a form is partly chance, and can make similar precursors' binding differ by over 2 eV. The precursor's carbon has no sink in the model's main runs, so any that stays shuts the face, and limits the growth by assumption. A lack of deposition by the precursor alone, or a window's upper end, is therefore no sign that it's stable. In the other limit, if its carbon can also become graphite with no barrier, which may be too easy, the precursor alone first goes on depositing at 400 °C in rev-vdW-DF2. Only bare C atoms and chains become graphite, so any other fragments can jam the face, and delay that by over 100 K.", "rev-vdW-DF2": 673.0, "r²SCAN+rVV10": 723.0, "RPBE": 498.0}, {"member": "Ru(EtCp)(dmpd)", "note": "No temperature can be given in RPBE. The precursor's carbon has no sink in the model's main runs, so any that stays shuts the face, and limits the growth by assumption. A lack of deposition by the precursor alone, or a window's upper end, is therefore no sign that it's stable. In the other limit, if its carbon can also become graphite with no barrier, which may be too easy, the precursor alone first goes on depositing at 300 °C in rev-vdW-DF2. Only bare C atoms and chains become graphite, so any other fragments can jam the face, and delay that by over 100 K."}, {"member": "Ru(EtCp)2", "note": "No temperature can be given in RPBE. The precursor's carbon has no sink in the model's main runs, so any that stays shuts the face, and limits the growth by assumption. A lack of deposition by the precursor alone, or a window's upper end, is therefore no sign that it's stable. In the other limit, if its carbon can also become graphite with no barrier, which may be too easy, the precursor alone first goes on depositing at 325 °C in rev-vdW-DF2. Only bare C atoms and chains become graphite, so any other fragments can jam the face, and delay that by over 100 K."}, {"member": "Ru(Me-amd)2(CO)2", "note": "No temperature can be given in RPBE. With shared crowding, 423 K. As the precursor lands, a ligand already lets go of much of its hold on the metal, so its binding includes that, and its first barriers aren't those of the whole molecule. Whether a search finds such a form is partly chance, and can make similar precursors' binding differ by over 2 eV. The precursor's carbon has no sink in the model's main runs, so any that stays shuts the face, and limits the growth by assumption. A lack of deposition by the precursor alone, or a window's upper end, is therefore no sign that it's stable. In the other limit, if its carbon can also become graphite with no barrier, which may be too easy, the precursor alone first goes on depositing at 125 °C in rev-vdW-DF2. Only bare C atoms and chains become graphite, so any other fragments can jam the face, and delay that by over 100 K.", "rev-vdW-DF2": 398.0, "r²SCAN+rVV10": 448.0, "optB88-vdW": 398.0}, {"member": "Ru(PhEt)(chd)", "note": "No temperature can be given in RPBE. The precursor's carbon has no sink in the model's main runs, so any that stays shuts the face, and limits the growth by assumption. A lack of deposition by the precursor alone, or a window's upper end, is therefore no sign that it's stable. In the other limit, if its carbon can also become graphite with no barrier, which may be too easy, the precursor alone first goes on depositing at 350 °C in rev-vdW-DF2. Only bare C atoms and chains become graphite, so any other fragments can jam the face, and delay that by over 100 K.", "r²SCAN+rVV10": 673.0}, {"member": "Ru(acac)2(CO)2", "note": "No temperature can be given in RPBE. With shared crowding, 398 K. As the precursor lands, a ligand already lets go of much of its hold on the metal, so its binding includes that, and its first barriers aren't those of the whole molecule. Whether a search finds such a form is partly chance, and can make similar precursors' binding differ by over 2 eV. The precursor's carbon has no sink in the model's main runs, so any that stays shuts the face, and limits the growth by assumption. A lack of deposition by the precursor alone, or a window's upper end, is therefore no sign that it's stable. In the other limit, if its carbon can also become graphite with no barrier, which may be too easy, the precursor alone first goes on depositing at 150 °C in rev-vdW-DF2. Only bare C atoms and chains become graphite, so any other fragments can jam the face, and delay that by over 100 K.", "rev-vdW-DF2": 423.0, "r²SCAN+rVV10": 448.0, "optB88-vdW": 423.0}, {"member": "Ru(acac)3", "note": "No temperature can be given in RPBE. As the precursor lands, a ligand already lets go of much of its hold on the metal, so its binding includes that, and its first barriers aren't those of the whole molecule. Whether a search finds such a form is partly chance, and can make similar precursors' binding differ by over 2 eV. The precursor's carbon has no sink in the model's main runs, so any that stays shuts the face, and limits the growth by assumption. A lack of deposition by the precursor alone, or a window's upper end, is therefore no sign that it's stable. In the other limit, if its carbon can also become graphite with no barrier, which may be too easy, the precursor alone first goes on depositing at 175 °C in rev-vdW-DF2. Only bare C atoms and chains become graphite, so any other fragments can jam the face, and delay that by over 100 K.", "rev-vdW-DF2": 448.0, "r²SCAN+rVV10": 473.0, "optB88-vdW": 448.0}, {"member": "Ru(chd)(CO)3", "note": "Perhaps lower in RPBE. As the precursor lands, a ligand already lets go of much of its hold on the metal, so its binding includes that, and its first barriers aren't those of the whole molecule. Whether a search finds such a form is partly chance, and can make similar precursors' binding differ by over 2 eV. The precursor's carbon has no sink in the model's main runs, so any that stays shuts the face, and limits the growth by assumption. A lack of deposition by the precursor alone, or a window's upper end, is therefore no sign that it's stable. In the other limit, if its carbon can also become graphite with no barrier, which may be too easy, the precursor alone first goes on depositing at 75 °C in rev-vdW-DF2. Only bare C atoms and chains become graphite, so any other fragments can jam the face, and delay that by over 100 K.", "rev-vdW-DF2": 348.0, "r²SCAN+rVV10": 373.0, "optB88-vdW": 348.0, "RPBE": 323.0}, {"member": "Ru(cymene)(chd)", "note": "No temperature can be given in RPBE. The precursor's carbon has no sink in the model's main runs, so any that stays shuts the face, and limits the growth by assumption. A lack of deposition by the precursor alone, or a window's upper end, is therefore no sign that it's stable. In the other limit, if its carbon can also become graphite with no barrier, which may be too easy, the precursor alone first goes on depositing at 300 °C in rev-vdW-DF2. Only bare C atoms and chains become graphite, so any other fragments can jam the face, and delay that by over 100 K."}, {"member": "Ru(dmbd)(CO)3", "note": "As the precursor lands, a ligand already lets go of much of its hold on the metal, so its binding includes that, and its first barriers aren't those of the whole molecule. Whether a search finds such a form is partly chance, and can make similar precursors' binding differ by over 2 eV. The precursor's carbon has no sink in the model's main runs, so any that stays shuts the face, and limits the growth by assumption. A lack of deposition by the precursor alone, or a window's upper end, is therefore no sign that it's stable. In the other limit, if its carbon can also become graphite with no barrier, which may be too easy, the precursor alone first goes on depositing at 275 °C in rev-vdW-DF2. Only bare C atoms and chains become graphite, so any other fragments can jam the face, and delay that by over 100 K.", "rev-vdW-DF2": 548.0, "r²SCAN+rVV10": 548.0, "RPBE": 473.0}, {"member": "Ru(dmpd)2", "note": "No temperature can be given in RPBE. With shared crowding, 448 K. The precursor's carbon has no sink in the model's main runs, so any that stays shuts the face, and limits the growth by assumption. A lack of deposition by the precursor alone, or a window's upper end, is therefore no sign that it's stable. In the other limit, if its carbon can also become graphite with no barrier, which may be too easy, the precursor alone first goes on depositing at 125 °C in rev-vdW-DF2. Only bare C atoms and chains become graphite, so any other fragments can jam the face, and delay that by over 100 K.", "rev-vdW-DF2": 398.0, "r²SCAN+rVV10": 423.0, "optB88-vdW": 423.0}, {"member": "Ru(tmm)(CO)3", "note": "With shared crowding, 523 K. The precursor's carbon has no sink in the model's main runs, so any that stays shuts the face, and limits the growth by assumption. A lack of deposition by the precursor alone, or a window's upper end, is therefore no sign that it's stable. In the other limit, if its carbon can also become graphite with no barrier, which may be too easy, the precursor alone first goes on depositing at 275 °C in rev-vdW-DF2. Only bare C atoms and chains become graphite, so any other fragments can jam the face, and delay that by over 100 K.", "rev-vdW-DF2": 548.0, "r²SCAN+rVV10": 548.0, "RPBE": 473.0}, {"member": "RuCp2", "note": "No temperature can be given in RPBE. The precursor's carbon has no sink in the model's main runs, so any that stays shuts the face, and limits the growth by assumption. A lack of deposition by the precursor alone, or a window's upper end, is therefore no sign that it's stable. In the other limit, if its carbon can also become graphite with no barrier, which may be too easy, the precursor alone first goes on depositing at 325 °C in rev-vdW-DF2. Only bare C atoms and chains become graphite, so any other fragments can jam the face, and delay that by over 100 K."}]}, {"quantity": "the width of the film's window of self-limited growth up to 400 °C, in K (25 for each temperature in it)", "methods_and_checks": ["Our own mean-field simulations of thermal ALD on one face of the film, every 25 °C from 50 to 650 °C, with rate constants from plane-wave DFT: rev-vdW-DF2's structures and vibrations, and each functional's single points. Doses are 10 Pa of the precursor for 2 s and 100 Pa of each co-reactant for 10 s. optB88-vdW is close kin to rev-vdW-DF2, and RPBE has no dispersion, which can give a molecule a false barrier to landing. The model has only the film's own surface and buries free carbon only where a quantity says so, so it can miss the decomposition that ends a real window. It assumes that by-products never return, so that an uphill cycle can run, that a dose of Si or B limits itself, and that just one layer of a compound film can react in a cycle, and mixes freely. It also assumes that H and a co-reactant's own species don't crowd the precursor's, though in DFT's layers they do. Many windows rest on that, so a note gives rev-vdW-DF2's value with shared crowding where it differs. Each cycle has its own list of steps, whose choice can change a carbon-bearing precursor's growth hundreds of times, and decide whether there is any. A full layer can jam, since a step's products need their whole size in it, which can give a false lack of growth. Growth can be very sensitive to those sizes: making one residue 7% smaller cut one cycle's a hundredfold, and giving fragments that differ only in H their own sizes, in place of one, moved some onsets by over 200 K, in several functionals alike. Growth counts as the film's where it's near its composition, the precursor doesn't go on depositing with its residues, and no one foreign solid stays favoured, with over one atom a nm² of its foreign elements on the face, through all the doses (in unlimited growth, the precursor's) of the last cycle, or of most of the last ones where they swing. One usually is after some dose, so a real film may be impure. Growth doesn't count as self-limited where a longer dose of the precursor, or of a co-reactant with Al or Zn, was found to raise the deposit steeply, to several layers. All four functionals put every checked deposition from a halide, a carbonyl or RuO4 too far uphill, by about half of its enthalpy's mean size, so a lack of growth, or etching, may be false even where they agree. This model missed our pass mark against published processes (70% of each outcome right, and temperatures within 50 K, better than guessing their median and 75% in order). So did an earlier version, whose cases guided its changes. It ran at its own doses, on flat faces, and is fitted to no case, but wasn't built blind to any. Growth counted, self-limited or not, at any temperature that the paper tried, unless one foreign solid stayed favoured. The figures are rev-vdW-DF2's. Its new cases are too few for a pass. Of 6 processes that grew the metal, it grew it in 3, but all of those are just old cases with one more dose. In 6 that grew an oxide or a nitride, it grew no metal, but nothing else either. For 7 precursors, its temperatures of decomposition were a mean 219 K from the published ones (42% of the absolute temperature; +162 K with its sign), or 120 K (23%; +40 K) if their carbon can become graphite, against 85 K for guessing their median. Many of the published ones are only upper bounds, and one is disputed. On the old cases, which are no test of the changes, it grew the metal in 19 of the 24 that did (RPBE in 4, and rev-vdW-DF2 in 2 if every adsorbate crowds every other), and wrongly in 3 of the 11 that didn't. It was off by 78 K (16%; +58 K) in 18 lowest reported temperatures of growth, against 47 K for guessing, and by 267 K (50%; +255 K) in 8 of decomposition, or 126 K (24%; +37 K) with graphite, against 86 K. Temperatures outside 50 to 650 °C count as those ends, and without graphite 9 of the 15 precursors didn't decompose below 650 °C. Most of the processes that grew the metal burn the ligands of Ru, Rh or Ir, and none confirms the model's growth from a chloride, or of a silicide or an aluminide. The model also missed our pass mark on published processes for Co, Cu, Ni, Pt, W and four nitrides, with no silicide or aluminide among them. They were listed beforehand, but the model was then changed after runs on closely related cycles, and a few weren't calculated. In rev-vdW-DF2 it grew the metal in 13 of 15 that did (7 if every adsorbate crowds every other, and 4 in RPBE), though two of those were only a Cu precursor's own decomposition. The count stayed at 13 until more of nitrogen's steps were added, which made it 14, but that came after these results had been seen, so the gain is no test. It grew the metal in just 2 of 12 more that had been set aside as poorer tests. It grew a conducting nitride in 2 of 10 that did, and only from 450 °C. Of 28 that gave an oxide, another nitride or nothing, it wrongly grew the conductor in 11 (4 with that crowding), and nothing in 14. With O₂ or O₃ as the only co-reactant, all 12 processes of Co, Cu, Ni and W really gave oxides, but it gave the metal in 7. It was off by a mean 122 K (23% of the absolute temperature; +89 K with its sign) in 11 lowest reported temperatures of growth, most of all on the nitrides, against 79 K for guessing their median. In 11 temperatures of decomposition, many only bounds and none on Cu or Ni, it was off by 264 K (51%; +264 K), or 135 K (26%; +84 K) with graphite, against 66 K. Those figures count as 650 °C the 2 that didn't grow below that, and the 7 that didn't decompose (1 with graphite)."], "members": [{"member": "Ru(C2H5)Cp(CO)2", "note": "With shared crowding, 0 K. The precursor's own deposition leaves 50 K of rev-vdW-DF2's window if its carbon can also become graphite with no barrier. At 350 °C rev-vdW-DF2 favours solid C after Ru(C2H5)Cp(CO)2, by 0.71 eV an atom; and RuO2 after H2O, by 0.13 eV an atom. The model keeps such atoms on top, for another dose to remove, so a real film may be less pure, or that solid. The precursor's carbon has no sink in the model's main runs, so any that stays shuts the face, and limits the growth by assumption. A lack of deposition by the precursor alone, or a window's upper end, is therefore no sign that it's stable. In the other limit, if its carbon can also become graphite with no barrier, which may be too easy, the precursor alone first goes on depositing at 325 °C in rev-vdW-DF2. Only bare C atoms and chains become graphite, so any other fragments can jam the face, and delay that by over 100 K.", "rev-vdW-DF2": 150.0, "r²SCAN+rVV10": 125.0, "optB88-vdW": 175.0}, {"member": "Ru(C6H6)(chd)", "note": "With shared crowding, 0 K. The precursor's own deposition leaves 50 K of rev-vdW-DF2's window if its carbon can also become graphite with no barrier. At 350 °C rev-vdW-DF2 favours solid C after Ru(C6H6)(chd), by 0.49 eV an atom; and RuO2 after H2O, by 0.13 eV an atom. The model keeps such atoms on top, for another dose to remove, so a real film may be less pure, or that solid. The precursor's carbon has no sink in the model's main runs, so any that stays shuts the face, and limits the growth by assumption. A lack of deposition by the precursor alone, or a window's upper end, is therefore no sign that it's stable. In the other limit, if its carbon can also become graphite with no barrier, which may be too easy, the precursor alone first goes on depositing at 325 °C in rev-vdW-DF2. Only bare C atoms and chains become graphite, so any other fragments can jam the face, and delay that by over 100 K. Growth counts as self-limited at 325 to 650 °C in r²SCAN+rVV10, though it's unlimited at a lower temperature. Only thresholds tell the two apart, so it may still rise in step with the dose. ", "rev-vdW-DF2": 150.0, "r²SCAN+rVV10": 100.0, "optB88-vdW": 175.0, "RPBE": 0.0}, {"member": "Ru(CH2CHCHCH2)(PhEt)", "note": "With shared crowding, 0 K. The precursor's own deposition leaves 125 K of rev-vdW-DF2's window if its carbon can also become graphite with no barrier. At 350 °C rev-vdW-DF2 favours solid C after Ru(CH2CHCHCH2)(PhEt), by 0.71 eV an atom. The model keeps such atoms on top, for another dose to remove, so a real film may be less pure, or that solid. As the precursor lands, a ligand already lets go of much of its hold on the metal, so its binding includes that, and its first barriers aren't those of the whole molecule. Whether a search finds such a form is partly chance, and can make similar precursors' binding differ by over 2 eV. The precursor's carbon has no sink in the model's main runs, so any that stays shuts the face, and limits the growth by assumption. A lack of deposition by the precursor alone, or a window's upper end, is therefore no sign that it's stable. In the other limit, if its carbon can also become graphite with no barrier, which may be too easy, the precursor alone first goes on depositing at 400 °C in rev-vdW-DF2. Only bare C atoms and chains become graphite, so any other fragments can jam the face, and delay that by over 100 K. ", "rev-vdW-DF2": 150.0, "r²SCAN+rVV10": 100.0, "optB88-vdW": 150.0, "RPBE": 125.0}, {"member": "Ru(EtCp)(dmpd)", "note": "With shared crowding, 0 K. The precursor's own deposition leaves 50 K of rev-vdW-DF2's window if its carbon can also become graphite with no barrier. At 325 °C rev-vdW-DF2 favours solid C after Ru(EtCp)(dmpd), by 0.43 eV an atom; and RuO2 after H2O, by 0.10 eV an atom. The model keeps such atoms on top, for another dose to remove, so a real film may be less pure, or that solid. The precursor's carbon has no sink in the model's main runs, so any that stays shuts the face, and limits the growth by assumption. A lack of deposition by the precursor alone, or a window's upper end, is therefore no sign that it's stable. In the other limit, if its carbon can also become graphite with no barrier, which may be too easy, the precursor alone first goes on depositing at 300 °C in rev-vdW-DF2. Only bare C atoms and chains become graphite, so any other fragments can jam the face, and delay that by over 100 K.", "rev-vdW-DF2": 175.0, "r²SCAN+rVV10": 125.0, "optB88-vdW": 200.0, "RPBE": 0.0}, {"member": "Ru(EtCp)2", "note": "With shared crowding, 0 K. The precursor's own deposition leaves 75 K of rev-vdW-DF2's window if its carbon can also become graphite with no barrier. At 325 °C rev-vdW-DF2 favours solid C after Ru(EtCp)2, by 0.44 eV an atom; and RuO2 after H2O, by 0.05 eV an atom. The model keeps such atoms on top, for another dose to remove, so a real film may be less pure, or that solid. The precursor's carbon has no sink in the model's main runs, so any that stays shuts the face, and limits the growth by assumption. A lack of deposition by the precursor alone, or a window's upper end, is therefore no sign that it's stable. In the other limit, if its carbon can also become graphite with no barrier, which may be too easy, the precursor alone first goes on depositing at 325 °C in rev-vdW-DF2. Only bare C atoms and chains become graphite, so any other fragments can jam the face, and delay that by over 100 K. At 275 °C in rev-vdW-DF2 the cycles don't settle, but swing, and their mean is given. Such swings need the model's uniform layer, and may not be real.", "rev-vdW-DF2": 175.0, "r²SCAN+rVV10": 125.0, "optB88-vdW": 200.0, "RPBE": 0.0}, {"member": "Ru(Me-amd)2(CO)2", "note": "With shared crowding, 0 K. The precursor's own deposition leaves 0 K of rev-vdW-DF2's window if its carbon can also become graphite with no barrier. At 325 °C rev-vdW-DF2 favours solid C after Ru(Me-amd)2(CO)2, by 0.78 eV an atom; and RuO2 after H2O, by 0.11 eV an atom. The model keeps such atoms on top, for another dose to remove, so a real film may be less pure, or that solid. As the precursor lands, a ligand already lets go of much of its hold on the metal, so its binding includes that, and its first barriers aren't those of the whole molecule. Whether a search finds such a form is partly chance, and can make similar precursors' binding differ by over 2 eV. The precursor's carbon has no sink in the model's main runs, so any that stays shuts the face, and limits the growth by assumption. A lack of deposition by the precursor alone, or a window's upper end, is therefore no sign that it's stable. In the other limit, if its carbon can also become graphite with no barrier, which may be too easy, the precursor alone first goes on depositing at 125 °C in rev-vdW-DF2. Only bare C atoms and chains become graphite, so any other fragments can jam the face, and delay that by over 100 K.", "rev-vdW-DF2": 200.0, "r²SCAN+rVV10": 175.0, "optB88-vdW": 225.0, "RPBE": 0.0}, {"member": "Ru(PhEt)(chd)", "note": "With shared crowding, 0 K. The precursor's own deposition leaves 25 K of rev-vdW-DF2's window if its carbon can also become graphite with no barrier. At 375 °C rev-vdW-DF2 favours solid C after Ru(PhEt)(chd), by 0.61 eV an atom; and RuO2 after H2O, by 0.15 eV an atom. The model keeps such atoms on top, for another dose to remove, so a real film may be less pure, or that solid. The precursor's carbon has no sink in the model's main runs, so any that stays shuts the face, and limits the growth by assumption. A lack of deposition by the precursor alone, or a window's upper end, is therefore no sign that it's stable. In the other limit, if its carbon can also become graphite with no barrier, which may be too easy, the precursor alone first goes on depositing at 350 °C in rev-vdW-DF2. Only bare C atoms and chains become graphite, so any other fragments can jam the face, and delay that by over 100 K. Growth counts as self-limited at 400 to 475 °C in optB88-vdW, but may not be saturated, since at up to 100 K less the deposit rises steeply with a longer dose.", "RPBE": 0.0}, {"member": "Ru(acac)2(CO)2", "note": "With shared crowding, 0 K. The precursor's own deposition leaves 0 K of rev-vdW-DF2's window if its carbon can also become graphite with no barrier. At 325 °C rev-vdW-DF2 favours solid C after Ru(acac)2(CO)2, by 0.63 eV an atom; and RuO2 after H2O, by 0.10 eV an atom. The model keeps such atoms on top, for another dose to remove, so a real film may be less pure, or that solid. As the precursor lands, a ligand already lets go of much of its hold on the metal, so its binding includes that, and its first barriers aren't those of the whole molecule. Whether a search finds such a form is partly chance, and can make similar precursors' binding differ by over 2 eV. The precursor's carbon has no sink in the model's main runs, so any that stays shuts the face, and limits the growth by assumption. A lack of deposition by the precursor alone, or a window's upper end, is therefore no sign that it's stable. In the other limit, if its carbon can also become graphite with no barrier, which may be too easy, the precursor alone first goes on depositing at 150 °C in rev-vdW-DF2. Only bare C atoms and chains become graphite, so any other fragments can jam the face, and delay that by over 100 K.", "rev-vdW-DF2": 175.0, "r²SCAN+rVV10": 150.0, "optB88-vdW": 200.0, "RPBE": 0.0}, {"member": "Ru(acac)3", "note": "With shared crowding, 0 K. The precursor's own deposition leaves 0 K of rev-vdW-DF2's window if its carbon can also become graphite with no barrier. At 350 °C rev-vdW-DF2 favours solid C after Ru(acac)3, by 0.57 eV an atom; and RuO2 after H2O, by 0.14 eV an atom. The model keeps such atoms on top, for another dose to remove, so a real film may be less pure, or that solid. As the precursor lands, a ligand already lets go of much of its hold on the metal, so its binding includes that, and its first barriers aren't those of the whole molecule. Whether a search finds such a form is partly chance, and can make similar precursors' binding differ by over 2 eV. The precursor's carbon has no sink in the model's main runs, so any that stays shuts the face, and limits the growth by assumption. A lack of deposition by the precursor alone, or a window's upper end, is therefore no sign that it's stable. In the other limit, if its carbon can also become graphite with no barrier, which may be too easy, the precursor alone first goes on depositing at 175 °C in rev-vdW-DF2. Only bare C atoms and chains become graphite, so any other fragments can jam the face, and delay that by over 100 K.", "rev-vdW-DF2": 150.0, "r²SCAN+rVV10": 150.0, "optB88-vdW": 175.0, "RPBE": 0.0}, {"member": "Ru(chd)(CO)3", "note": "With shared crowding, 0 K. As the precursor lands, a ligand already lets go of much of its hold on the metal, so its binding includes that, and its first barriers aren't those of the whole molecule. Whether a search finds such a form is partly chance, and can make similar precursors' binding differ by over 2 eV. The precursor's carbon has no sink in the model's main runs, so any that stays shuts the face, and limits the growth by assumption. A lack of deposition by the precursor alone, or a window's upper end, is therefore no sign that it's stable. In the other limit, if its carbon can also become graphite with no barrier, which may be too easy, the precursor alone first goes on depositing at 75 °C in rev-vdW-DF2. Only bare C atoms and chains become graphite, so any other fragments can jam the face, and delay that by over 100 K.", "RPBE": 0.0}, {"member": "Ru(cymene)(chd)", "note": "With shared crowding, 0 K. The precursor's own deposition leaves 25 K of rev-vdW-DF2's window if its carbon can also become graphite with no barrier. At 350 °C rev-vdW-DF2 favours solid C after Ru(cymene)(chd), by 0.46 eV an atom; and RuO2 after H2O, by 0.14 eV an atom. The model keeps such atoms on top, for another dose to remove, so a real film may be less pure, or that solid. The precursor's carbon has no sink in the model's main runs, so any that stays shuts the face, and limits the growth by assumption. A lack of deposition by the precursor alone, or a window's upper end, is therefore no sign that it's stable. In the other limit, if its carbon can also become graphite with no barrier, which may be too easy, the precursor alone first goes on depositing at 300 °C in rev-vdW-DF2. Only bare C atoms and chains become graphite, so any other fragments can jam the face, and delay that by over 100 K.", "rev-vdW-DF2": 150.0, "r²SCAN+rVV10": 125.0, "optB88-vdW": 175.0, "RPBE": 0.0}, {"member": "Ru(dmbd)(CO)3", "note": "With shared crowding, 0 K. The precursor's own deposition leaves 0 K of rev-vdW-DF2's window if its carbon can also become graphite with no barrier. At 350 °C rev-vdW-DF2 favours solid C after Ru(dmbd)(CO)3, by 0.75 eV an atom; and RuO2 after H2O, by 0.14 eV an atom. The model keeps such atoms on top, for another dose to remove, so a real film may be less pure, or that solid. As the precursor lands, a ligand already lets go of much of its hold on the metal, so its binding includes that, and its first barriers aren't those of the whole molecule. Whether a search finds such a form is partly chance, and can make similar precursors' binding differ by over 2 eV. The precursor's carbon has no sink in the model's main runs, so any that stays shuts the face, and limits the growth by assumption. A lack of deposition by the precursor alone, or a window's upper end, is therefore no sign that it's stable. In the other limit, if its carbon can also become graphite with no barrier, which may be too easy, the precursor alone first goes on depositing at 275 °C in rev-vdW-DF2. Only bare C atoms and chains become graphite, so any other fragments can jam the face, and delay that by over 100 K.", "rev-vdW-DF2": 150.0, "r²SCAN+rVV10": 150.0, "optB88-vdW": 175.0}, {"member": "Ru(dmpd)2", "note": "With shared crowding, 0 K. The precursor's own deposition leaves 0 K of rev-vdW-DF2's window if its carbon can also become graphite with no barrier. At 325 °C rev-vdW-DF2 favours solid C after Ru(dmpd)2, by 0.60 eV an atom; and RuO2 after H2O, by 0.11 eV an atom. The model keeps such atoms on top, for another dose to remove, so a real film may be less pure, or that solid. The precursor's carbon has no sink in the model's main runs, so any that stays shuts the face, and limits the growth by assumption. A lack of deposition by the precursor alone, or a window's upper end, is therefore no sign that it's stable. In the other limit, if its carbon can also become graphite with no barrier, which may be too easy, the precursor alone first goes on depositing at 125 °C in rev-vdW-DF2. Only bare C atoms and chains become graphite, so any other fragments can jam the face, and delay that by over 100 K.", "rev-vdW-DF2": 200.0, "r²SCAN+rVV10": 175.0, "optB88-vdW": 225.0, "RPBE": 0.0}, {"member": "Ru(tmm)(CO)3", "note": "With shared crowding, 0 K. The precursor's own deposition leaves 0 K of rev-vdW-DF2's window if its carbon can also become graphite with no barrier. At 350 °C rev-vdW-DF2 favours solid C after Ru(tmm)(CO)3, by 0.76 eV an atom; and RuO2 after H2O, by 0.14 eV an atom. The model keeps such atoms on top, for another dose to remove, so a real film may be less pure, or that solid. The precursor's carbon has no sink in the model's main runs, so any that stays shuts the face, and limits the growth by assumption. A lack of deposition by the precursor alone, or a window's upper end, is therefore no sign that it's stable. In the other limit, if its carbon can also become graphite with no barrier, which may be too easy, the precursor alone first goes on depositing at 275 °C in rev-vdW-DF2. Only bare C atoms and chains become graphite, so any other fragments can jam the face, and delay that by over 100 K.", "rev-vdW-DF2": 150.0, "r²SCAN+rVV10": 150.0, "optB88-vdW": 175.0}, {"member": "RuCp2", "note": "With shared crowding, 0 K. The precursor's own deposition leaves 25 K of rev-vdW-DF2's window if its carbon can also become graphite with no barrier. At 350 °C rev-vdW-DF2 favours solid C after RuCp2, by 0.73 eV an atom; and RuO2 after H2O, by 0.13 eV an atom. The model keeps such atoms on top, for another dose to remove, so a real film may be less pure, or that solid. The precursor's carbon has no sink in the model's main runs, so any that stays shuts the face, and limits the growth by assumption. A lack of deposition by the precursor alone, or a window's upper end, is therefore no sign that it's stable. In the other limit, if its carbon can also become graphite with no barrier, which may be too easy, the precursor alone first goes on depositing at 325 °C in rev-vdW-DF2. Only bare C atoms and chains become graphite, so any other fragments can jam the face, and delay that by over 100 K.", "rev-vdW-DF2": 125.0, "r²SCAN+rVV10": 100.0, "optB88-vdW": 125.0, "RPBE": 0.0}]}]}